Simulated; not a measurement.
{"series": "Paramagnetic pairs with Be on a site of Ga in zinc-blende GaAs, at the charge -1", "what_changes": "its partner (a small v is a vacancy)", "about": "These values are gathered from the members' own records, and the series may have further members that aren't given here. A pair of members is compared in the methods that have both. The methods disagree on it if two put it in opposite orders, each by more than any stated margin, and it's otherwise too close to tell if one is within that margin. Signs are counted likewise. A percentage is null where the mean size is within the margin. Agreement between methods doesn't show that they're right.", "quantities": [{"quantity": "the principal hyperfine coupling of ⁷⁵As, for the shell and along the axis where it's largest in HSE06, in MHz", "methods_and_checks": ["These are calculated by DFT in VASP, in HSE06, a dielectric-dependent PBE0, r²SCAN and PBEsol, all at HSE06's static structure, with no spin–orbit coupling. Even in the hybrids, a small isotropic part can be off by tens of per cent or more for that reason, as each record's tests on radicals show. Each cell has one k-point. For the same spin density a coupling goes as 1/S. Against measured couplings, HSE06's median error in size was 7% for nuclei other than transition-metal guests' own, which passed our check, and 39% for those, which missed it: d³ and d⁵ ions were too small, and the d⁷ and d⁸ ions of Co, Ni and Cu too large."], "members": [{"member": "O_As, S = 1/2", "note": "never the lowest charge. In PBEsol this coupling differs between the one k-point and a mesh by 14% of the larger.", "HSE06": 139.0, "DD-PBE0": 117.0, "r²SCAN": 140.0, "PBEsol": 93.9}, {"member": "v_As, S = 1/2", "note": "never the lowest charge. In PBEsol this coupling differs between the one k-point and a mesh by 12% of the larger.", "HSE06": 159.0, "DD-PBE0": 152.0, "r²SCAN": 160.0, "PBEsol": 147.0}, {"member": "v_Ga, S = 3/2", "note": "another state is close", "HSE06": 230.0, "DD-PBE0": 186.0, "r²SCAN": 207.0, "PBEsol": 161.0}], "agreement": {"margin": 1.0, "all methods": {"on_each_member's_sign": {"agree": 3, "disagree": 0}, "on_each_pair's_order": {"agree": 3, "disagree": 0}}, "DD-PBE0 against HSE06": {"on_each_member's_sign": {"agree": 3, "disagree": 0}, "on_each_pair's_order": {"agree": 3, "disagree": 0}, "mean_difference": -24.3, "mean_absolute_difference_as_percent_of_the_mean_size": 13.8, "mean_absolute_difference_in_changes_between_members_as_percent_of_their_mean_size": 40.7}, "r²SCAN against HSE06": {"on_each_member's_sign": {"agree": 3, "disagree": 0}, "on_each_pair's_order": {"agree": 3, "disagree": 0}, "mean_difference": -7.0, "mean_absolute_difference_as_percent_of_the_mean_size": 4.7, "mean_absolute_difference_in_changes_between_members_as_percent_of_their_mean_size": 26.4}, "PBEsol against HSE06": {"on_each_member's_sign": {"agree": 3, "disagree": 0}, "on_each_pair's_order": {"agree": 3, "disagree": 0}, "mean_difference": -42.0, "mean_absolute_difference_as_percent_of_the_mean_size": 23.9, "mean_absolute_difference_in_changes_between_members_as_percent_of_their_mean_size": 62.6}}}, {"quantity": "the principal hyperfine coupling of ⁶⁹Ga, for the shell and along the axis where it's largest in HSE06, in MHz", "methods_and_checks": ["These are calculated by DFT in VASP, in HSE06, a dielectric-dependent PBE0, r²SCAN and PBEsol, all at HSE06's static structure, with no spin–orbit coupling. Even in the hybrids, a small isotropic part can be off by tens of per cent or more for that reason, as each record's tests on radicals show. Each cell has one k-point. For the same spin density a coupling goes as 1/S. Against measured couplings, HSE06's median error in size was 7% for nuclei other than transition-metal guests' own, which passed our check, and 39% for those, which missed it: d³ and d⁵ ions were too small, and the d⁷ and d⁸ ions of Co, Ni and Cu too large."], "members": [{"member": "O_As, S = 1/2", "note": "never the lowest charge", "HSE06": 1998.0, "DD-PBE0": 1707.0, "r²SCAN": 1930.0, "PBEsol": 1436.0}, {"member": "v_As, S = 1/2", "note": "never the lowest charge", "HSE06": 2337.0, "DD-PBE0": 2118.0, "r²SCAN": 2231.0, "PBEsol": 1923.0}, {"member": "v_Ga, S = 3/2", "note": "another state is close. In PBEsol this coupling differs between the one k-point and a mesh by 15% of the larger.", "HSE06": 28.4, "DD-PBE0": 29.6, "r²SCAN": 30.6, "PBEsol": 31.4}], "agreement": {"margin": 1.0, "all methods": {"on_each_member's_sign": {"agree": 3, "disagree": 0}, "on_each_pair's_order": {"agree": 3, "disagree": 0}}, "DD-PBE0 against HSE06": {"on_each_member's_sign": {"agree": 3, "disagree": 0}, "on_each_pair's_order": {"agree": 3, "disagree": 0}, "mean_difference": -170.0, "mean_absolute_difference_as_percent_of_the_mean_size": 11.7, "mean_absolute_difference_in_changes_between_members_as_percent_of_their_mean_size": 12.7}, "r²SCAN against HSE06": {"on_each_member's_sign": {"agree": 3, "disagree": 0}, "on_each_pair's_order": {"agree": 3, "disagree": 0}, "mean_difference": -57.3, "mean_absolute_difference_as_percent_of_the_mean_size": 4.0, "mean_absolute_difference_in_changes_between_members_as_percent_of_their_mean_size": 4.7}, "PBEsol against HSE06": {"on_each_member's_sign": {"agree": 3, "disagree": 0}, "on_each_pair's_order": {"agree": 3, "disagree": 0}, "mean_difference": -324.0, "mean_absolute_difference_as_percent_of_the_mean_size": 22.4, "mean_absolute_difference_in_changes_between_members_as_percent_of_their_mean_size": 24.5}}}]}